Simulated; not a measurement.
{"property": "wetting of a surface by a metal: the energies of its first pseudomorphic layers", "metal": "Al", "substrate": "Zn(0001)", "series": ["Whole layers on Zn(0001), by the metal", "Whole layers of Al, by the substrate"], "slab": "The slab was cut from the bulk crystal, and its lowest 2 atoms are held. Its cell has 8 atoms.", "method": "Plane-wave PAW DFT, with a dipole correction, a 18×18 k-mesh and 0.15 eV of Gaussian smearing, from which the energies are extrapolated to none. r²SCAN+rVV10 (cutoff 450 eV) chose the structures. PBEsol (420 eV), rev-vdW-DF2 (420 eV) and RPBE (420 eV) relaxed those again wherever they give a value, with no wider search. Each of these has its own lattice constant, with r²SCAN+rVV10's c/a. In the DFT code each final energy had a search for lower electronic states with collinear spins, which doesn't try every magnetic order. There is no spin–orbit, zero-point or thermal term, and no vibrations were calculated. The free atom is in each method's lowest state, which needn't be the real atom's.", "search": "Each layer has one atom in the face's smallest cell. It was relaxed from each deep hollow of the best stack so far. Each method then relaxed the best again from a shifted start with no symmetry, while the other places may be saddles. The buried layer began as the first, with its atom and the substrate's top one swapped. The face's smallest cell allows nothing with a longer period, such as a slightly denser or looser layer, a dislocation, a ripple, or an alloy or antiferromagnetic order within a layer, any of which could lie lower. The clean face is unreconstructed too, which favours wetting where the real one reconstructs.", "definitions": "A layer's energy is the best stack's with it less the best without it, for each atom, over the unstrained bulk metal. If the first is negative, a whole layer is lower than large islands on this bare surface, so the metal wets it in equilibrium. If it's positive, this pseudomorphic layer alone doesn't wet.", "known_errors": "This method missed our own mark against measurements. In r²SCAN+rVV10 the first layer's sign gave the observed growth in 29 of 35 pairs, and wrongly said 'wets' in 1 and 'does not wet' in 5, while guessing that metals alone are wetted gets 29. Most of the latter misses are cobalt's. Real growth needn't be in equilibrium, and no nitride or carbide was among those pairs. On twelve of their own faces, metals' layers, which should be zero, were within 0.04 eV of it (about 1% of their cohesive energies). The smallest cell can hold a layer that isn't stable. Growing a stack layer by layer can miss a lower one. ", "layers'_energies_over_the_bulk_metal_eV": {"layer 1": {"r²SCAN+rVV10": 0.33, "PBEsol": 0.31, "rev-vdW-DF2": 0.28, "RPBE": 0.29}, "layer 2": {"r²SCAN+rVV10": 0.18, "PBEsol": 0.18, "rev-vdW-DF2": 0.14, "RPBE": 0.11}, "layer 3": {"r²SCAN+rVV10": 0.17, "PBEsol": 0.16, "rev-vdW-DF2": 0.13, "RPBE": 0.09}}, "agreement_on_the_sign": {"layer 1": "all 4 methods agree", "layer 2": "all 4 methods agree", "layer 3": "all 4 methods agree"}, "first_layer's_change_of_the_surface_energy_J_per_m2": {"r²SCAN+rVV10": 0.9, "PBEsol": 0.86, "rev-vdW-DF2": 0.75, "RPBE": 0.74}, "first_layer's_binding_against_free_atoms_eV": {"r²SCAN+rVV10": 3.41, "PBEsol": 3.5, "rev-vdW-DF2": 3.07, "RPBE": 2.87}, "first_layer_buried_under_the_substrate's_top_layer_over_lying_on_it_eV": {"r²SCAN+rVV10": -0.04, "PBEsol": -0.07, "rev-vdW-DF2": -0.07, "RPBE": -0.1}, "free_atom's_unpaired_electrons": {"r²SCAN+rVV10": 1.0, "PBEsol": 1.0, "rev-vdW-DF2": 1.0, "RPBE": 1.0}, "bulk_metal_cohesive_energy_eV": {"r²SCAN+rVV10": 3.74, "PBEsol": 3.81, "rev-vdW-DF2": 3.35, "RPBE": 3.16}, "in_r²SCAN+rVV10": {"surface_cell_ang": [[2.594, 0.0], [1.297, 2.247]], "bulk_metal": "fcc, with a = 3.990 Å", "principal_strains_of_the_layers_percent": {"against its own fcc (111)": [-8.0, -8.0]}, "clean_slab": {"work_function_eV": 4.31}, "with 1 layer": {"neighbours_beneath_from_the_first_layer_up": ["3 Zn at 2.85 Å"], "top_layer's_other_places_over_this_one_eV": {"3 Zn at 2.86 Å, and straight above Zn at a depth of 4.82 Å": 0.01}, "Hirshfeld_moments_from_the_first_layer_up_muB": [0.0], "work_function_eV": 3.93, "atoms_ang": ["Zn 0.000 0.000 2.000", "Zn 2.594 1.498 4.440", "Zn 0.000 -0.001 6.841", "Zn 2.594 1.496 9.268", "Zn 0.000 -0.002 11.732", "Zn 2.594 1.495 14.204", "Zn 0.000 -0.003 16.642", "Zn 2.594 1.495 19.009", "Al 5.189 2.993 21.435"]}, "with 2 layers": {"neighbours_beneath_from_the_first_layer_up": ["3 Zn at 2.92 Å", "3 Al at 2.90 Å, and straight above Zn at a depth of 7.44 Å"], "top_layer's_other_places_over_this_one_eV": {"3 Al at 2.90 Å, and straight above Zn at a depth of 5.02 Å": 0.04}, "Hirshfeld_moments_from_the_first_layer_up_muB": [0.0, 0.0], "work_function_eV": 4.08, "atoms_ang": ["Zn 0.000 0.000 2.000", "Zn 2.594 1.498 4.440", "Zn 0.000 -0.002 6.836", "Zn 2.594 1.495 9.268", "Zn 0.000 -0.005 11.740", "Zn 2.594 1.491 14.195", "Zn 0.000 -0.008 16.638", "Zn 2.594 1.489 19.086", "Al 5.189 2.985 21.595", "Al 7.783 4.482 24.080"]}, "with 3 layers": {"neighbours_beneath_from_the_first_layer_up": ["3 Zn at 2.86 Å", "3 Al at 2.89 Å, and straight above Zn at a depth of 7.31 Å", "3 Al at 2.87 Å, and straight above Zn at a depth of 7.36 Å"], "top_layer's_other_places_over_this_one_eV": {"3 Al at 2.88 Å, and straight above Al at a depth of 4.94 Å": 0.01}, "Hirshfeld_moments_from_the_first_layer_up_muB": [0.0, 0.0, 0.0], "work_function_eV": 3.99, "atoms_ang": ["Zn 0.000 0.000 2.000", "Zn 2.594 1.498 4.440", "Zn 0.000 0.002 6.830", "Zn 2.594 1.501 9.251", "Zn 0.000 0.005 11.718", "Zn 2.594 1.505 14.182", "Zn 0.000 0.008 16.617", "Zn 2.594 1.507 19.016", "Al 5.189 3.006 21.455", "Al 7.783 4.504 23.925", "Al 10.378 6.002 26.378"]}, "with the buried layer": {"top_atoms_ang": ["Zn 2.594 1.501 14.211", "Zn 0.000 0.004 16.640", "Al 2.594 1.502 19.111", "Zn 5.189 3.000 21.601"]}}, "run_times": ["r²SCAN+rVV10 relaxation of a bulk metal in the DFT code, 2 runs (1 to 2 atoms): 7 to 10 s each on 8 vCPUs (AMD EPYC).", "r²SCAN+rVV10 relaxation of a clean slab (8 atoms): 36 s on 16 vCPUs (AMD EPYC).", "r²SCAN+rVV10 relaxation of whole layers, with the search for lower states, in the DFT code, 8 runs (9 to 11 atoms): 102 to 145 s each on 8 vCPUs (AMD EPYC).", "r²SCAN+rVV10 relaxation of whole layers from a shifted start, with no symmetry, in the DFT code, 4 runs (9 to 11 atoms): 44 to 72 s each on 8 vCPUs (AMD EPYC).", "PBEsol relaxation of a bulk metal in the DFT code, 2 runs (1 to 2 atoms): 5 to 8 s each on 8 vCPUs (AMD EPYC).", "PBEsol relaxation of a clean slab (8 atoms): 5 s on 16 vCPUs (AMD EPYC).", "PBEsol relaxation of whole layers, with the search for lower states, in the DFT code, 4 runs (9 to 11 atoms): 57 to 71 s each on 8 vCPUs (AMD EPYC).", "PBEsol relaxation of whole layers from a shifted start, with no symmetry, in the DFT code, 4 runs (9 to 11 atoms): 23 to 33 s each on 8 vCPUs (AMD EPYC).", "rev-vdW-DF2 relaxation of a bulk metal in the DFT code, 2 runs (1 to 2 atoms): 6 to 12 s each on 8 vCPUs (AMD EPYC).", "rev-vdW-DF2 relaxation of a clean slab (8 atoms): 7 s on 16 vCPUs (AMD EPYC).", "rev-vdW-DF2 relaxation of whole layers, with the search for lower states, in the DFT code, 4 runs (9 to 11 atoms): 54 to 110 s each on 8 vCPUs (AMD EPYC).", "rev-vdW-DF2 relaxation of whole layers from a shifted start, with no symmetry, in the DFT code, 4 runs (9 to 11 atoms): 36 to 43 s each on 8 vCPUs (AMD EPYC).", "RPBE relaxation of a bulk metal in the DFT code, 2 runs (1 to 2 atoms): 6 to 8 s each on 8 vCPUs (AMD EPYC).", "RPBE relaxation of a clean slab (8 atoms): 8 s on 16 vCPUs (AMD EPYC).", "RPBE relaxation of whole layers, with the search for lower states, in the DFT code, 4 runs (9 to 11 atoms): 67 to 153 s each on 8 vCPUs (AMD EPYC).", "RPBE relaxation of whole layers from a shifted start, with no symmetry, in the DFT code, 4 runs (9 to 11 atoms): 35 to 38 s each on 8 vCPUs (AMD EPYC).", "r²SCAN+rVV10 single point of a clean slab, with the search for lower states, in the DFT code (8 atoms): 42 s on 16 vCPUs (AMD EPYC).", "r²SCAN+rVV10 states of a free atom in the DFT code (1 atoms): 222 s on 8 vCPUs (AMD EPYC).", "PBEsol single point of a clean slab, with the search for lower states, in the DFT code (8 atoms): 35 s on 16 vCPUs (AMD EPYC).", "PBEsol states of a free atom in the DFT code (1 atoms): 65 s on 8 vCPUs (AMD EPYC).", "rev-vdW-DF2 single point of a clean slab, with the search for lower states, in the DFT code (8 atoms): 24 s on 16 vCPUs (AMD EPYC).", "rev-vdW-DF2 states of a free atom in the DFT code (1 atoms): 147 s on 8 vCPUs (AMD EPYC).", "RPBE single point of a clean slab, with the search for lower states, in the DFT code (8 atoms): 24 s on 16 vCPUs (AMD EPYC).", "RPBE states of a free atom in the DFT code (1 atoms): 41 s on 8 vCPUs (AMD EPYC)."]}